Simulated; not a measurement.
{"formula": "Y2TiS5", "space_group": "Pnma", "property": "orbital make-up of the electronic states", "method": {"name": "r²SCAN, with Löwdin's projections of the states", "program": "our DFT code", "known_error": "In our tests on 61 crystals, our DFT code and VASP agreed within 0.05 eV on a centre and 1 point on a share nine times in ten, but another choice of orbitals often changes a share by 10 to 60% of itself, and typically moves a centre by 0.1 eV, or by 0.3 for an early metal's d and 0.7 for a metal's p."}, "notes": ["Our DFT code projects the states on free atoms' orbitals, made orthogonal by Löwdin's method, and our own script averages over energy, so counts and shares are approximate.", "A shell's centre is the mean energy of the middle 80% of its filled states, over all its element's atoms, and its marks are the means around their 10% and 90% points. Its count includes its share of the bonds, so a formally empty shell has one too.", "Energies are from the valence-band top, and states are counted down to −17 eV. A shell may have gaps between its marks, so its centre is a mean and needn't be a level. Weight in a distant band can pull a mark far out, and the centre too.", "The shares of the highest filled and the lowest empty state are means over any states that are degenerate with them. Those within 0.3 eV can differ, since a flatter band nearby can outweigh that state.", "The rest of the states lies in shells that aren't named, such as most elements' outer s, or in no orbital, as between the atoms. Most metals' empty p shells aren't projected on, so their neighbours' counts and shares take in part of that weight.", "The d shell of Y is wide enough to take in part of the neighbours' states, so its weight in the filled states can be too high.", "The remaining notes are on the crystal's structure and ground state.", "The gap in r²SCAN is typically 20 to 30% too narrow, by our tests."], "structure": {"cell": {"a": 11.322, "b": 7.63, "c": 7.165}, "sites": [["Y", "8d", 0.1779, 0.0024, 0.0298], ["Ti", "4c", 0.4938, 0.25, 0.0772], ["S", "4c", 0.2027, 0.25, 0.3208], ["S", "4c", 0.3183, 0.25, 0.8394], ["S", "4c", 0.4949, 0.25, 0.4426], ["S", "8d", 0.085, 0.0325, 0.6602]], "relaxed_in": "r²SCAN", "starting_structure": "a guess, made by putting other elements into a known structure and scaling its cell"}, "values": {"filled_shells": {"Y 4d": {"electrons_per_atom": 1.8, "centre_eV": null, "lower_mark_eV": null, "upper_mark_eV": -1.3}, "Ti 3d": {"electrons_per_atom": 2.6, "centre_eV": -2.72, "lower_mark_eV": null, "upper_mark_eV": -1.0}, "S 3p": {"electrons_per_atom": 4.7, "centre_eV": -2.83, "lower_mark_eV": -4.8, "upper_mark_eV": -1.0}}, "shares_within_0.3_eV_of_the_valence_band_top_percent": {"S 3p": 89, "Ti 3d": 5, "Y 4d": 3, "the rest": 3}, "shares_within_0.3_eV_of_the_conduction_band_bottom_percent": {"Ti 3d": 78, "S 3p": 10, "Y 4d": 8, "the rest": 5}, "shares_of_the_highest_filled_state_percent": {"S 3p": 94, "Y 4d": 2, "Ti 3d": 1, "the rest": 3}, "shares_of_the_lowest_empty_state_percent": {"Ti 3d": 47, "Y 4d": 33, "S 3p": 11, "the rest": 9}}, "ground_state": {"method": "r²SCAN", "program": "our DFT code", "energy_above_hull_meV_per_atom": 43, "magnetic_order": "none"}, "notes_on_the_results": {"notes": ["Part of Y 4d lies far down, among the s bands, which pull its lower mark down to −12.4 eV, and can pull its centre too, which comes out at −4.19 eV, so neither is given as a value.", "Part of Ti 3d lies far down, among the s bands, which pull its lower mark down to −7.4 eV, so that isn't given as a value."]}, "run_times": {"this_property": ["Our DFT code, r²SCAN single point with density of states (32 atoms, 48 k-points, 320-point k-mesh for the density of states): 95 s on 16 vCPUs (AMD EPYC)."]}}